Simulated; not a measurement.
{"formula": "VPd3Pt4", "space_group": "C2/m", "property": "plasma frequency and Fermi velocity", "method": {"name": "r²SCAN", "program": "The DFT code and BoltzTraP2 26.3.1", "known_error": "In our tests on 28 metals, its plasma frequencies missed the measured ones by 13% in the median and were mostly too high, most of all in the magnets Fe and FeSn, at 1.7 and 2.6 times the measured."}, "notes": ["BoltzTraP2 interpolated the bands from 9766 irreducible k-points. The sums over the Fermi surface are at 300 K, without spin–orbit coupling. The plasma frequency is Drude's, unscreened. All electrons are taken to have one mean free path λ, which isn't calculated. Correlations that make electrons heavier are left out.", "These are the figures of the magnetic order that is given, and can change much with that order."], "caution": "Some of these results are doubtful; see the notes after them.", "structure": {"cell": {"a": 8.742, "b": 3.862, "c": 7.81, "beta": 116.5}, "sites": [["V", "2a", 0, 0, 0], ["Pd", "2c", 0, 0, 0.5], ["Pd", "4i", 0.4991, 0, 0.7581], ["Pt", "4i", 0.2482, 0, 0.3697], ["Pt", "4i", 0.2539, 0, 0.8795]], "relaxed_in": "r²SCAN", "starting_structure": "a guess, made by putting other elements into another crystal's structure, and relaxing or resizing it with learned potentials"}, "values": {"plasma_frequency_eV": 3.36, "rms_fermi_velocity_1e5_m_per_s": 2.8, "resistivity_times_mean_free_path_1e-16_ohm_m2": 13.6, "lowest_plasma_frequency_eV": 3.08, "highest_plasma_frequency_eV": 3.5, "resistivity_times_mean_free_path_along_best_axis_1e-16_ohm_m2": 12.6, "resistivity_times_mean_free_path_along_worst_axis_1e-16_ohm_m2": 15.7}, "ground_state": {"method": "r²SCAN", "program": "dft", "energy_above_hull_meV_per_atom": 1, "magnetic_order": "antiferromagnetic", "kind_of_order_is_decided_in_this_method": false}, "notes_on_the_results": {"notes": ["The plasma frequency is 3.50 eV along b, 3.47 at 10° from the normal to the bc plane and 3.08 at 10° from c, with a root mean square of 3.36. On their own k-mesh, these sums have 0.81 states per eV and atom at the Fermi level.", "The resistivity times λ is 12.6 × 10⁻¹⁶ Ω m² along b, 12.9 at 15° from the normal to the bc plane and 15.7 at 15° from c, with a harmonic mean of 13.6.", "These figures aren't quite converged: between the two densest k-meshes that were used, the lowest, the middle and the highest plasma frequency differ by 0.12, 0.11 and 0.09 eV, and their root mean square by 3%.", "The remaining notes are on the crystal's structure and ground state.", "The magnetic order is undecided, since the lowest states are too close to rank with confidence. DFT often gives a metal weak moments that the real one lacks, so this one's may not be real."]}, "run_times": {"this_property": ["r²SCAN single point with band energies, 51 runs (16 atoms, 512 k-points, spin-polarised): from 2.1 min (bands at 226 k-points) to 3.4 min (bands at 336 k-points) on 16 vCPUs (AMD EPYC), summing to 2.4 h.", "BoltzTraP2, band interpolation and Boltzmann transport, 3 runs (16 atoms, 24 bands): from 6 s (176 irreducible k-points) to 12 s (1,236 irreducible k-points) on 4 vCPUs (AMD EPYC), summing to 25 s.", "BoltzTraP2, band interpolation and Boltzmann transport, 2 runs (16 atoms, 24 bands): 59 s (3,532 irreducible k-points) and 4.2 min (9,766 irreducible k-points) on 32 vCPUs.", "Together these used 41 vCPU-hours."]}}